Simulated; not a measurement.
{"formula": "Fr2Cd2O3", "space_group": "C2/m", "property": "band gap", "method": {"name": "HSE06, without phonons or spin–orbit coupling, but for the values that name the coupling", "program": "dft", "known_error": "In our tests on 31 oxides and halides of Zn, Cd, Ga, In, Ge, Sn or Sb, HSE06's gap was nearly always narrower than the measured one, by 0.55 eV on average."}, "notes": ["The change that spin–orbit coupling makes to the gap is from HSE06 made self-consistent with it.", "The remaining notes are on the crystal's structure and ground state.", "Nearly all the compounds of Fr from which the hull is built are copies of like elements' compounds, so a missing competing phase is likelier than usual."], "caution": "The crystal's structure or ground state is in some doubt; see the notes after the results.", "values": {"band_gap_eV": 1.99, "gap_type": "direct", "valence_top_at": "Γ", "conduction_bottom_at": "Γ", "least_direct_gap_eV": 1.99, "band_gap_with_spin_orbit_eV": 1.95, "least_direct_gap_with_spin_orbit_eV": 1.95}, "structure": {"cell": {"a": 12.485, "b": 3.85, "c": 8.036, "beta": 125.01}, "sites": [["Fr", "4i", 0.437, 0, 0.6682], ["Cd", "4i", 0.1978, 0, 0.088], ["O", "2a", 0, 0, 0], ["O", "4i", 0.1955, 0, 0.7961]], "relaxed_in": "r²SCAN", "starting_structure": "a guess, made by putting other elements into another crystal's structure, with its cell estimated from like compounds, by learned potentials and a fit to DFT's volumes"}, "ground_state": {"method": "r²SCAN", "program": "dft", "energy_above_hull_meV_per_atom": 2, "band_gap_eV": 1.2, "band_gap_with_spin_orbit_eV": 1.19, "magnetic_order": "none"}, "notes_on_the_results": {"notes": ["The remaining notes are on the crystal's structure and ground state.", "The crystal's relaxation moved far from the starting structure."]}, "run_times": {"this_property": ["HSE06 single point with band energies (7 atoms, 108 k-points, bands at 4 k-points): 26 s on 16 vCPUs (Intel Xeon).", "HSE06 single point (7 atoms, 24 k-points): 8 s on 16 vCPUs (Intel Xeon).", "HSE06+SOC single point (7 atoms, 24 k-points): 2.0 min on 16 vCPUs (AMD EPYC).", "Together these used 42 vCPU-minutes."]}}